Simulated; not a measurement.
{"series": "Competing phases: perovskite BaTiO₃ with 4 Ca for Ba and 4 M for Ti in 8 formula units, with its cations in a quasi-random order, stress-free", "what_changes": "M", "about": "These values are gathered from the members' own records, and the series may have further members that aren't given here. A pair of members is compared in the methods that have both. The methods disagree on it if two put it in opposite orders, each by more than any stated margin, and it's otherwise too close to tell if one is within that margin. Signs are counted likewise. A percentage is null where the mean size is within the margin. Agreement between methods doesn't show that they're right.", "quantities": [{"quantity": "its energy over the compounds into which it could split, in meV per formula unit", "methods_and_checks": ["DFT in VASP at 0 K, in small ordered cells, from structures that the learned potential PET-MAD proposed. Each functional has its own relaxations, but for HSE06, which is on the r²SCAN+rVV10 structures. For such cells it has no check against measurements. A doped cell is one arrangement in one shape of cell, either of which can decide the sign of a change."], "members": [{"member": "Hf", "note": "As the cell repeats, its added Ca and Hf atoms form an endless network of sites under 4 Å apart. ", "r²SCAN+rVV10": 194.9, "PBEsol": 182.9, "LDA": 207.0, "HSE06": 169.8}, {"member": "Zr", "note": "As the cell repeats, its added Ca and Zr atoms form an endless network of sites under 4 Å apart. ", "r²SCAN+rVV10": 190.7, "PBEsol": 176.2, "LDA": 203.1, "HSE06": 162.3}], "agreement": {"margin": 1.5, "all methods": {"on_each_member's_sign": {"agree": 2, "disagree": 0}, "on_each_pair's_order": {"agree": 1, "disagree": 0}}, "PBEsol against r²SCAN+rVV10": {"on_each_member's_sign": {"agree": 2, "disagree": 0}, "on_each_pair's_order": {"agree": 1, "disagree": 0}, "mean_difference": -13.2, "mean_absolute_difference_as_percent_of_the_mean_size": 6.9, "mean_absolute_difference_in_changes_between_members_as_percent_of_their_mean_size": 59.5}, "LDA against r²SCAN+rVV10": {"on_each_member's_sign": {"agree": 2, "disagree": 0}, "on_each_pair's_order": {"agree": 1, "disagree": 0}, "mean_difference": 12.2, "mean_absolute_difference_as_percent_of_the_mean_size": 6.4, "mean_absolute_difference_in_changes_between_members_as_percent_of_their_mean_size": 7.1}, "HSE06 against r²SCAN+rVV10": {"on_each_member's_sign": {"agree": 2, "disagree": 0}, "on_each_pair's_order": {"agree": 1, "disagree": 0}, "mean_difference": -26.7, "mean_absolute_difference_as_percent_of_the_mean_size": 13.9, "mean_absolute_difference_in_changes_between_members_as_percent_of_their_mean_size": 78.6}}}]}